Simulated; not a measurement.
{"reaction": "Ti(CH3O)2F2 + CH3OH → Ti(CH3O)3F + HF", "what": "Protolysis in the gas: the CH3O of CH3OH takes the place of F on Ti, and that leaves with its H.", "about": "One reaction of two uncharged molecules in the gas. The first is a precursor for atomic layer or chemical vapour deposition, a fragment of one or the product of its earlier exchanges, and the other a co-reactant, etchant, by-product or radical that it may meet. Such reactions run where doses overlap, and are only analogues of those on a surface. The reaction was listed by rule, so the same pair may react faster in another way, and its molecules may never have been made. Each is taken as a monomer, though some, such as BH3 and many of Al's, dimerise. Formulas show which atoms are joined, and no multiple bonds.", "method": {"program": "PySCF 2.15.1, in Gaussian basis sets with density fitting. Elements beyond Kr have scalar-relativistic core potentials, and lighter ones no relativity.", "search": "The learned potential OrbMol-v2 searched each molecule's shapes, conformers and spins. It sought the path from random guesses with the bonds half made, and by drawing the free molecules together, and followed each saddle down on both sides. Isomers of one complex are taken to interconvert freely.", "structures": "The lowest few forms of each molecule and the lowest path's saddles were relaxed in ωB97X-D3(BJ), in def2-TZVP with def2-SVP on C and H. So were that path's intermediates, and the reactants' complex and the deepest one where the potential binds them by over 34 kJ/mol, in one whole spin. That functional also gave the harmonic vibrations (by finite differences), the dipoles, the Mayer bond orders and the Hirshfeld charges, whose free atoms are spherical, spin-restricted Hartree–Fock ones.", "energies": "Single points on those structures in def2-TZVPD, with no counterpoise correction. ωB97M-V is the main method, and each molecule has the spin that is lowest in it. Open shells are unrestricted, and so is a singlet saddle, pair's complex or molecule with a partly filled d shell, where ωB97X-D3(BJ) finds that lower. Those states were tested for stability only in that functional, from which the others start. The d⁰ molecules of Cr, Ru and Os were tested too, unless a doubt says otherwise, but are taken as open shells only where all four functionals prefer that by 8 kJ/mol or more, since exact exchange favours it. Other singlet molecules are restricted and untested. r²SCAN has no exact exchange, and usually puts barriers too low. Spin–orbit coupling is left out, but for the levels of free O, OH and halogen atoms, which are from separate first-order PBE0 runs in our DFT code.", "CCSD(T)": "On restricted Hartree–Fock orbitals with a frozen core, in def2-TZVPP, plus MP2's change on going to def2-QZVPP. It isn't extrapolated to a complete basis. Transition metals' outer s and p shells, and the d shells of Ga to Br and In to I, are correlated in these valence bases with no counterpoise correction, which overbinds their saddles and complexes (by up to 26 kJ/mol, or 39%, in a few tests in MP2).", "thermal_terms": "Ideal gases at 1 bar, of rigid rotors with unscaled harmonic vibrations, each in one conformer. The entropy of modes under about 100 cm⁻¹ is damped by Grimme's formula. All the methods share these terms.", "rates": "Transition-state theory from the free reactants over each saddle, with Eckart's tunnelling. That is in series with their meeting, as hard spheres 5 Å across, and with the products' parting, by detailed balance with such a meeting (or for a single product, with its falling apart at kT/h). They're forward rates, in the limit of high pressure, with any complex in a steady state. An error of 10 kJ/mol changes one eightfold at 300 °C. The shared entropies' error can be tenfold too, and isn't in the spread."}, "known_errors": ["Against measurements on small molecules, ωB97M-V missed three of our five marks. Its reaction enthalpies are off by 7 kJ/mol on average (8%) in 27 cases with no transition metal, which passed, and by 20 (24%) in 14 with one, which missed. Its 16 rates of abstraction are off threefold on average, which passed. Its 12 other rates are off twentyfold, and their changes between like cases by 106%, which missed. The worst are its only two of transition metals: Ti(NMe2)4 with NH3 is ten million times too slow, for no known reason, and Fe(CO)4 with H2, which changes spin, 20,000 times too fast. Its 20 activation energies are off by 7 kJ/mol (42%), which missed. In that order CCSD(T), which lacks that Ti case, is off by 6%, 16%, elevenfold, eightfold and 21%. Four more cases have no calculated rate. Nearly all the rates are of silanes and germanes, and none is of Mo, W, Ru, Rh or Ir, nor of an exchange between centres, a silylation, an addition to an oxo or a transfer of O.", "In 47 random cases with a rate, most of them small, a separate search from other random starts gave one over ten times higher in 1 (2%), by 300,000 times, and over ten times lower in 2.", "DFT refines only the potential's lowest saddle for a stage, unless that fails. "], "molecules": {"Ti(CH3O)2F2": {"spin": "singlet", "reacting_bonds": ["Ti–F 1.78 Å, order 0.90"], "dipole_D": 4.18, "symmetry_number": 1}, "CH3OH": {"spin": "singlet", "reacting_bonds": ["H–O 0.96 Å, order 0.98"], "dipole_D": 1.78, "symmetry_number": 1}, "Ti(CH3O)3F": {"spin": "singlet", "reacting_bonds": ["Ti–O 1.78 Å, order 1.00"], "dipole_D": 3.81, "symmetry_number": 3}, "HF": {"spin": "singlet", "reacting_bonds": ["H–F 0.93 Å, order 0.97"], "dipole_D": 1.9, "symmetry_number": 1}}, "reaction_enthalpy_at_298_K_kJ_mol": {"ωB97M-V": 39.2, "PW6B95-D3(BJ)": 38.5, "PBE0-D3(BJ)": 37.0, "r²SCAN-D4": 39.6, "CCSD(T)": 29.1, "range": "10.5 kJ/mol, 29% of their mean size", "signs": "agree"}, "of_which_zero_point_kJ_mol": -6.2, "reaction_entropy_at_298_K_J_mol_K": -30.6, "ωB97M-V_reaction_free_energy_at_1_bar_kJ_mol": {"100 °C": 51.0, "200 °C": 54.4, "300 °C": 57.8, "400 °C": 61.1}, "paths": [{"whole_spin": "singlet", "tries": 184, "path": "The lowest found. A lower one may exist.", "stages": [{"saddle_between": "the reactants' complex and the products' complex, by descents on the potential, whose saddle is like this one", "imaginary_mode_cm-1": "370i", "enthalpy_over_the_free_reactants_at_298_K_kJ_mol": {"ωB97M-V": 16.4, "PW6B95-D3(BJ)": 19.7, "PBE0-D3(BJ)": 14.7, "r²SCAN-D4": 4.7, "CCSD(T)": 9.5, "range": "15.0 kJ/mol, 115% of their mean size", "signs": "agree"}, "of_which_zero_point_kJ_mol": -2.5, "entropy_at_298_K_J_mol_K": -181.0, "parting": ["Ti–F 2.25 Å, order 0.36", "H–O 1.24 Å, order 0.40"], "forming": ["Ti–O 1.95 Å, order 0.63", "H–F 1.11 Å, order 0.54"], "charge_on_the_first_reactants_atoms_e": -0.06, "structure_Å": "Ti 0.00 0.00 0.00; C -2.39 1.59 0.92; H -3.36 1.14 1.16; H -2.45 2.09 -0.07; H -2.15 2.34 1.69; O -1.40 0.59 0.89; C 1.70 2.45 -0.08; H 2.76 2.56 -0.32; H 1.49 3.00 0.86; H 1.09 2.88 -0.89; O 1.39 1.08 0.08; F 0.54 -1.47 0.84; F -0.72 1.28 -1.70; C 0.46 -1.91 -2.37; H -0.17 -2.38 -3.14; H 1.36 -1.50 -2.84; H 0.76 -2.68 -1.64; O -0.28 -0.90 -1.71; H -0.56 0.25 -2.08"}], "lowest_complexes_found": [{"what": "the reactants' complex", "enthalpy_over_the_free_reactants_at_298_K_kJ_mol": {"ωB97M-V": -46.9, "PW6B95-D3(BJ)": -41.1, "PBE0-D3(BJ)": -39.9, "r²SCAN-D4": -49.1, "range": "9.2 kJ/mol, 21% of their mean size", "signs": "agree"}, "entropy_at_298_K_J_mol_K": -174.1, "parting": ["Ti–F 1.81 Å, order 0.83", "H–O 0.97 Å, order 0.95"], "forming": ["Ti–O 2.26 Å, order 0.29", "H–F 2.45 Å, order 0.00"], "charge_on_the_first_reactants_atoms_e": -0.21}]}], "rates": {"°C": [100, 200, 300, 400], "log10_rate_constant_cm3_per_molecule_and_s": {"ωB97M-V": [-18.2, -17.5, -17.0, -16.6], "PW6B95-D3(BJ)": [-18.6, -17.8, -17.3, -16.9], "PBE0-D3(BJ)": [-17.9, -17.3, -16.8, -16.5], "r²SCAN-D4": [-16.8, -16.2, -15.9, -15.7], "CCSD(T)": [-17.2, -16.7, -16.4, -16.1], "range": [1.8, 1.6, 1.4, 1.2]}, "ωB97M-V_log10_chance_per_collision": [-8.8, -8.2, -7.7, -7.4], "ωB97M-V_limited_at_300_°C_by": "a saddle", "ωB97M-V_tunnelling_factor_at_the_highest_saddle": [1.0, 1.0, 1.0, 1.0]}, "run_times": ["search over shapes, conformers and spins, with the learned potential OrbMol-v2, 4 runs (2 to 17 atoms): 12 to 70 s each on 4 vCPUs (AMD EPYC, Intel Xeon).", "ωB97X-D3(BJ) relaxations and vibrations, and single points in four functionals, in PySCF, 2 runs (13 to 17 atoms): 824 to 1,670 s each on 8 vCPUs (AMD EPYC, Intel Xeon).", "ωB97X-D3(BJ) relaxations and vibrations, and single points in four functionals, in PySCF, 2 runs (2 to 6 atoms): 10 to 31 s each on 4 vCPUs (AMD EPYC).", "search for a reaction's path, with the learned potential OrbMol-v2, 2 runs (19 atoms): 601 to 702 s each on 16 vCPUs (AMD EPYC).", "ωB97X-D3(BJ) saddle search and vibrations, and single points in four functionals, in PySCF (19 atoms): 1,613 s on 8 vCPUs (Intel Xeon).", "ωB97X-D3(BJ) relaxation of a complex, its vibrations, and single points in four functionals, in PySCF (19 atoms): 1,231 s on 8 vCPUs (AMD EPYC).", "CCSD(T) in a triple-zeta basis, and MP2 in that and a quadruple-zeta one, in PySCF, 2 runs (17 to 19 atoms): 7,813 to 9,543 s each on 32 vCPUs (AMD EPYC).", "CCSD(T) in a triple-zeta basis, and MP2 in that and a quadruple-zeta one, in PySCF (13 atoms): 1,666 s on 16 vCPUs (AMD EPYC).", "CCSD(T) in a triple-zeta basis, and MP2 in that and a quadruple-zeta one, in PySCF, 2 runs (2 to 6 atoms): 4 to 21 s each on 4 vCPUs (AMD EPYC)."]}